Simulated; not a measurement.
{"film": "amorphous InGaZnO₄ of low density (4.75 g/cm³)", "defect": "a doubly ionised oxygen vacancy", "series": "Oxygen vacancies in whole cells of amorphous In–Ga–Zn oxides, from film to film", "method": "Plane-wave PAW DFT in our DFT code, at the one k-point (¼, ¼, ¼) and at the film's own fixed lattice. r²SCAN found the structures, with the middle of a smooth cutoff at 330 eV in the searches and then at 540 eV. HSE06, DD-PBE0 and HISS are single points at those structures, at 510 eV. DD-PBE0 has 1/ε∞ = 0.337 of exact exchange, by the film's calculated ε∞, and HISS is a double range-separated hybrid. An even number of electrons was relaxed without spin, and then tested for a lower magnetic state in r²SCAN, but not in the hybrids. \"HSE06, relaxed\" has each structure converged again in HSE06. The search alone was at the k-point (½, ½, ½). A site is named by the metals about its O in the perfect film. A vacancy's site is the O's place that is left over when all O are matched to those by the least movement. The vacancy was relaxed at every O, and again with each near O halfway into it. Further starts came from a learned potential, which relaxed nine hard shakes at every O, and annealed the 16 lowest sites for 16 ps at up to 900 K. The neutral vacancy was relaxed at every O and about the lowest ionised forms, with metals drawn together, but had no anneal of its own, which may raise the level. A neutral form counts only if it keeps its electrons, though one that gives them to the conduction band may lie lower. A minimum or a hop wasn't kept if its atoms that move over 0.5 Å (16 or more, for a neutral form) form a chain across the cell, and so join their own images. A glass can relax for good when it's disturbed. So at low or limiting minima the defect was undone and the film relaxed, and any gain of over 0.05 eV was added back there, and at each minimum that is nearer to that film than to the first. That test can miss a gain, so a low site may still owe some of its depth to one. It can also find a gain that a form hadn't taken, which puts that form too high. A vacancy's O was put back in its own place and in other holes, 24 of them for the lowest sites. Hops between those minima were then tried in rounds, the likeliest to carry the flow first, by nudged elastic bands, and each saddle was converged and relaxed down both sides. It gets the lesser of their gains, and lies no lower than either. A converged elastic band also joins its own ends, at its top, and a low one that failed to was run longer, with twice the images. A band can step over a narrow saddle or a gain, or pass through a minimum or a hop that spans the cell, and so may join its ends too low. A minimum's chain across the cell was counted from the first film. But once the search had ended, up to two refused minima of charge +2 were tested further, if they lay over 0.05 eV under the lowest and had no chain as counted from a film that had relaxed for good. Each was kept if it stayed that low after more tests for a gain, and also after allowing for its change against plain vacancies in a cell four times as large. A gain that those tests found was also added back at any kept minimum that is nearer to its film than to every earlier one. The long-range barrier is the top of the lowest way that was found from a site to its own periodic image, over the cell's lowest site, without the zero-point energy. The diffusivity D is that of one defect in equilibrium on the whole periodic network, as the mean of three axes. The search aims at the lowest way in any direction, so D is often that of one channel, which repeats from cell to cell. Rates are from harmonic transition-state theory with quantum modes and no thermal expansion, times Skodje and Truhlar's tunnelling factor for a parabolic barrier. A prefactor is one saddle's rate divided by exp(−barrier/kT), so it includes the zero-point energy, which the barrier leaves out. Every method's rate has r²SCAN's prefactor, in which any other mode within 15 cm⁻¹ of zero counts as 15. The modes are the whole cell's, at the search's settings. A site's share of the time includes its vibrations' free energy, and a rate from the lowest site counts only for that site's share. Only the sites and saddles that matter most were converged at 540 eV, and have their own hybrids and modes. The rest keep the search's energies, moved as those moved on average, though a hybrid can reorder them by a few tenths of an eV. A linear fit of ours, of the hybrids' energies to interatomic distances, then picked any further minima of charge +2 that a hybrid might put under the lowest, and up to three of those were converged too. One was passed over if it lay in another relaxed film, or if its own or a neighbour's undoing showed a gain in r²SCAN, or by that fit one of over half its depth in a hybrid. No value is the fit's. It also picked saddles to converge, where their assumed heights made a hybrid's way across seem too low or too high. A step's free energy is never taken as lower than that of either end. Where unconverged minima more than halved D in that way, the weightiest were converged too. A missed hop would make D too low, and a missed deeper site too high. A real film also has rarer and deeper sites than one cell, and other defects that trap, so fewer defects should move more slowly there. A formation energy has the Fermi level at the same method's conduction edge, with the atoms at rest, counts O from ½O₂ and H from ½H₂, and has Kumagai and Oba's correction for a charge's images, as the mean over the cell's converged structures at that charge. The level is the Fermi level at which the lowest forms that were found at the two charges tie, wherever they lie in the cell. It's counted from that edge, so one in the gap is negative. D is the vacancy's, as the net flow of O that it carries, and not a tracer's. D at the edge is for the Fermi level at the conduction edge, if the ionised vacancy freely becomes the cell's lowest neutral one, which is assumed not to move. That one's hops would raise it, and a lower neutral form would lower it. It leaves out the charge +1, and the change in vibrations between those two. In, Ga and Zn count as bonded to O within 2.65, 2.35 and 2.5 Å, and to H within 2.45, 2.2 and 2.25. A bond to O is broken or made if it passes that by 0.15 Å on both sides.", "film's_making": "The film is modelled by 8 cubic, periodic and stoichiometric cells of 168 atoms, with no surface and no hydrogen of their own. A learned potential cooled each from a melt, at 10 K/ps from 1,900 to 700 K, in a swollen box that it then released, which left it less dense, with wider voids. r²SCAN relaxed the cells to zero pressure, though a cube keeps a shear stress of about 1 GPa, and aged them: it put a vacancy (neutral, and +2) or a proton at each O, or a hydride beside each metal atom, relaxed, undid that and relaxed again, and kept any form that was over 0.04 eV lower with no O–O or metal–metal bond. A wider search can still find lower ones. A sputtered or ALD film isn't made so, and its structure may differ.", "known_errors": "An ionised vacancy's change fills much of so small a cell, so one cell's figures are rough. In six cells of different compositions, r²SCAN's search went on with more starts at every O, about 65% more hops and a longer anneal at 1,000 K. That found a lower way across in three, by 0.10 to 0.32 eV, and moved the barrier by 0.13 eV (root mean square; 9%) and D at 300 °C by 0.9 of a decade. In 12 cells the lowest site and the two weightiest saddles were converged again in a cell eight times as large, in r²SCAN at the lower cutoff and with no new search. The heights of 19 saddles moved by 0.27 eV (root mean square; 19% of the mean barrier), and by up to 0.8, while 5 didn't converge. None of those cells was of lowered density. A minimum that is nearer to several relaxed films than to the first takes the greatest of their gains, which may be too much. At the search's own sites every method takes r²SCAN's gain, which the lowest has in about a third of the cells. Some of a site's depth in a hybrid may be a gain of the film's that r²SCAN lacks. The remaining tests were of single hops in such films. At the full cutoff and with opposite finite differences, 12 hops' r²SCAN prefactors moved by 0.08 of a decade (root mean square; 20%), but the harmonic approximation itself wasn't tested. At the same structures, 31 r²SCAN barriers differed in VASP by 0.05 eV (root mean square; 6%). Against the RPA at the same structures, 36 barriers of defects with H were on average 12% lower in r²SCAN, and 7 to 8% in HSE06 and DD-PBE0, while HISS's scattered by 12%. For 24 of bare vacancies, the root mean square difference was 5% in HSE06 and DD-PBE0, 10% in r²SCAN and 14% in HISS.", "lab_check": "We found no measured barrier or rate that is known to be this defect's, so these values are unchecked. Models of films' anneals and transistors' drift that were built on like calculations have missed their tests against measurements.", "cell": {"name": "cell 7", "atoms": "In24 Ga24 Zn24 O96", "side_Å": 13.74, "film's_density_g/cm³": 4.75, "defects_per_cm³": "4e+20"}, "search": "664 relaxations and 630 tried hops gave 504 minima and 323 saddles that were kept. Of those, 7 sites and 8 tops were converged at 540 eV and kept, which in r²SCAN at 300 °C have 91% of the defect's time and 93% of the resistance. The main ones are given.", "lowest_sites": [{"site": "O 82 (Ga2Zn)", "film's_change": {"furthest_move": "Zn by 1.61 Å", "move_over_0.5_Å": "3 Zn, 2 In, 1 Ga and 8 O", "bonds_broken": "4 In–O, 3 Ga–O and 2 Zn–O", "bonds_made": "3 In–O, 2 Ga–O and 4 Zn–O"}, "over_the_lowest_eV": {"r²SCAN": 0.0, "HSE06": 0.1, "DD-PBE0": 0.24, "HISS": 0.35, "HSE06, relaxed": 0.09}, "share_of_the_defect's_time_in_r²SCAN": {"100 °C": "62%", "400 °C": "27%"}}, {"site": "O 109 (In2Zn)", "film's_change": {"furthest_move": "O by 1.63 Å", "move_over_0.5_Å": "7 O, 4 Zn and 1 Ga", "bonds_broken": "2 In–O, 2 Ga–O and 4 Zn–O", "bonds_made": "1 Ga–O and 5 Zn–O"}, "over_the_lowest_eV": {"r²SCAN": 0.05, "HSE06": 0.0, "DD-PBE0": 0.0, "HISS": 0.0, "HSE06, relaxed": 0.0}, "share_of_the_defect's_time_in_r²SCAN": {"100 °C": "28%", "400 °C": "40%"}}], "lowest_way_across_in_r²SCAN": {"steps": 11, "sites": "O 83 (In2GaZn), O 139 (In2GaZn), O 115 (InGaZn2), O 156 (In3Ga), O 109 (In2Zn), O 150 (InGaZn), O 83 (In2GaZn)"}, "limiting_steps": [{"step": "the film rearranges about the defect", "top": "a saddle", "sites": ["In2GaZn"], "O_moves_Å": 1.36, "film's_change": {"furthest_move": "O by 1.36 Å", "move_over_0.5_Å": "1 O and 1 Ga", "bonds_broken": "2 In–O", "bonds_made": "1 Ga–O and 1 Zn–O"}, "moving_O's_metals": "Zn at 1.93 Å (4 O), In at 2.17 Å (5 O), In at 2.45 Å (6 O)", "atoms_within_3.5_Å_of_the_moving_O_xyz": "O 0.00 0.00 0.00; Zn 1.20 1.40 -0.55; In -2.10 0.31 0.45; In -0.64 0.03 -2.37; Ga 1.36 -0.82 2.11; O -2.10 1.13 -1.45; O 2.76 0.04 -1.16; O 1.44 -2.37 1.19; O -2.38 -1.61 1.20; O 0.12 2.18 -2.24; O -1.51 -1.99 -2.24; O 2.04 2.66 0.52; O -2.30 1.83 1.79; Zn 3.04 -1.66 0.19", "imaginary_wavenumber_cm⁻¹": 156, "over_the_lowest_site_eV": {"r²SCAN": 1.49, "HSE06": 1.73, "DD-PBE0": 1.77, "HISS": 1.84, "HSE06, relaxed": 1.73}, "prefactor_from_r²SCAN's_lowest_site_THz": {"100 °C": 1.5, "200 °C": 1.9, "300 °C": 2.2, "400 °C": 2.4}, "share_of_the_network's_resistance_in_r²SCAN": {"100 °C": "59%", "400 °C": "28%"}}, {"step": "the film rearranges about the defect", "top": "a saddle", "sites": ["In2GaZn"], "O_moves_Å": 1.36, "film's_change": {"furthest_move": "O by 1.36 Å", "move_over_0.5_Å": "1 O and 1 Ga", "bonds_broken": "1 Ga–O", "bonds_made": "1 In–O"}, "moving_O's_metals": "Zn at 1.91 Å (4 O), In at 2.05 Å (4 O)", "atoms_within_3.5_Å_of_the_moving_O_xyz": "O 0.00 0.00 0.00; Zn 1.08 1.45 -0.62; In -1.94 0.40 0.56; In -0.93 0.11 -2.52; Ga 1.34 -0.87 2.27; O 2.61 0.10 -1.16; O -2.30 1.11 -1.34; O 1.33 -2.36 1.27; O -0.13 2.21 -2.27; O -2.54 -1.50 1.16; Zn 2.85 -1.58 0.18; O 1.86 2.76 0.44; O -1.69 -1.94 -2.27", "imaginary_wavenumber_cm⁻¹": 181, "over_the_lowest_site_eV": {"r²SCAN": 1.47, "HSE06": 1.64, "DD-PBE0": 1.65, "HISS": 1.69, "HSE06, relaxed": 1.62}, "prefactor_from_r²SCAN's_lowest_site_THz": {"100 °C": 0.28, "200 °C": 0.41, "300 °C": 0.5, "400 °C": 0.57}, "share_of_the_network's_resistance_in_r²SCAN": {"100 °C": "24%", "400 °C": "10%"}, "sets_the_barrier_in": ["r²SCAN", "HSE06", "DD-PBE0", "HISS", "HSE06, relaxed"]}, {"step": "the film rearranges about the defect", "top": "a saddle", "sites": ["In2GaZn"], "O_moves_Å": 1.39, "film's_change": {"furthest_move": "O by 1.39 Å", "move_over_0.5_Å": "1 O, 2 Ga and 2 Zn", "bonds_broken": "3 Ga–O and 1 Zn–O", "bonds_made": "1 In–O, 2 Ga–O and 1 Zn–O"}, "moving_O's_metals": "Zn at 1.88 Å (3 O), In at 2.06 Å (5 O), Zn at 2.08 Å (4 O)", "atoms_within_3.5_Å_of_the_moving_O_xyz": "O 0.00 0.00 0.00; Zn -1.06 1.26 0.91; In -0.22 -1.26 -1.62; Zn 0.40 -1.54 1.35; Ga 2.26 1.34 0.47; O 1.17 -2.49 -0.11; O 2.98 -0.25 0.29; O 0.54 -0.43 2.95; O -2.29 0.36 2.12; O 1.58 2.76 -0.39; O -0.80 3.00 1.39; O -0.15 2.10 -2.71; O -2.04 -0.59 -2.72", "imaginary_wavenumber_cm⁻¹": 108, "over_the_lowest_site_eV": {"r²SCAN": 1.54, "HSE06": 1.6, "DD-PBE0": 1.58, "HISS": 1.59, "HSE06, relaxed": 1.59}, "prefactor_from_r²SCAN's_lowest_site_THz": {"100 °C": 0.38, "200 °C": 0.61, "300 °C": 0.79, "400 °C": 0.93}, "share_of_the_network's_resistance_in_r²SCAN": {"100 °C": "5%", "400 °C": "18%"}, "notes": ["Here or in a minimum beside it the film itself has relaxed for good, for which 0.20 eV, from the search, was added to every method's energy."]}], "long-range_barrier_eV": {"r²SCAN": 1.47, "HSE06": 1.64, "DD-PBE0": 1.65, "HISS": 1.69, "HSE06, relaxed": 1.62}, "its_range_across_methods": {"eV": 0.21, "percent_of_their_mean": 13}, "that_barrier_plus_the_lowest_site's_formation_energy_eV": {"r²SCAN": 3.97, "HSE06": 4.34, "DD-PBE0": 5.71, "HISS": 5.35, "HSE06, relaxed": 4.38}, "plainly_relaxed_vacancies_over_the_lowest_site_in_r²SCAN_eV": {"least": 0.19, "median": 1.78}, "level_(+2/0)_between_the_lowest_forms,_from_the_conduction_edge_eV": {"r²SCAN": -0.03, "HSE06": -0.24, "DD-PBE0": -0.84, "HISS": -0.53, "HSE06, relaxed": -0.27}, "diffusivity": {"100 °C": {"log10_of_D_in_cm²/s": {"r²SCAN": -22.3, "HSE06": -25.3, "DD-PBE0": -25.5, "HISS": -26.1, "HSE06, relaxed": -25.1}, "range_in_decades": 3.7, "log10_of_D_at_the_edge": {"r²SCAN": -23.1, "HSE06": -31.6, "DD-PBE0": -48.1, "HISS": -40.3}}, "200 °C": {"log10_of_D_in_cm²/s": {"r²SCAN": -18.1, "HSE06": -20.6, "DD-PBE0": -20.8, "HISS": -21.3, "HSE06, relaxed": -20.5}, "range_in_decades": 3.1, "log10_of_D_at_the_edge": {"r²SCAN": -18.7, "HSE06": -25.5, "DD-PBE0": -38.5, "HISS": -32.4, "HSE06, relaxed": -26.0}}, "300 °C": {"log10_of_D_in_cm²/s": {"r²SCAN": -15.5, "HSE06": -17.5, "DD-PBE0": -17.7, "HISS": -18.1, "HSE06, relaxed": -17.5}, "range_in_decades": 2.6}, "400 °C": {"log10_of_D_in_cm²/s": {"r²SCAN": -13.7, "HSE06": -15.4, "DD-PBE0": -15.6, "HSE06, relaxed": -15.4}, "range_in_decades": 2.3, "log10_of_D_at_the_edge": {"r²SCAN": -13.9, "HSE06": -18.7, "DD-PBE0": -27.9, "HISS": -23.7, "HSE06, relaxed": -19.1}}}, "Arrhenius_fit_of_D": {"activation_energy_eV": {"r²SCAN": 1.44, "HSE06": 1.64, "DD-PBE0": 1.65, "HISS": 1.68, "HSE06, relaxed": 1.62}, "log10_of_D0_in_cm²/s": {"r²SCAN": -2.8, "HSE06": -3.1, "DD-PBE0": -3.2, "HISS": -3.3, "HSE06, relaxed": -3.2}}, "notes": ["In the search, the defect was undone at 50 minima of charge +2, and gains of up to 0.28 eV were added back at 21 of all 504.", "Of the minima that the fit picked, 3 were passed over for a likely gain of the film's, which wasn't added back.", "At 1 of the converged sites and tops the run in relaxed HSE06 failed or moved away, so the HSE06 single point stands in, plus the others' mean change on relaxing."], "run_times": ["rough r²SCAN relaxations of a search, in our DFT code, 25 runs (168 atoms): 38 to 550 s each on 8 vCPUs (AMD EPYC, Intel Xeon).", "rough r²SCAN searches for saddles, from guesses or nudged elastic bands, with their descents, in our DFT code, 197 runs (167 atoms): 28 to 163 s each on one H200.", "rough r²SCAN searches for saddles, from guesses or nudged elastic bands, with their descents, in our DFT code, 13 runs (167 atoms): 54 to 105 s each on one H100.", "rough r²SCAN relaxations of a search, in our DFT code, 207 runs (168 atoms): 8 to 160 s each on one H200.", "rough r²SCAN relaxations of a search, in our DFT code, 12 runs (168 atoms): 10 to 29 s each on one H100.", "rough r²SCAN nudged elastic bands with twice the images, and their saddles and descents, in our DFT code, 3 runs (167 atoms): 63 to 109 s each on one H200.", "r²SCAN relaxation and single point, in our DFT code, 8 runs (167 atoms): 12 to 24 s each on one H200.", "single points in HSE06, DD-PBE0, HISS, with the search for lower states, in our DFT code, 15 runs (167 atoms): 40 to 87 s each on one H200.", "HSE06 relaxation and single point, in our DFT code, 8 runs (167 atoms): 21 to 45 s each on one H200.", "the whole cell's rough r²SCAN force constants, by finite differences, in our DFT code, 14 runs (167 atoms): 128 to 291 s each on one H200.", "r²SCAN saddle search and single point, in our DFT code, 7 runs (167 atoms): 14 to 20 s each on one H200.", "HSE06 saddle search and single point, in our DFT code, 7 runs (167 atoms): 35 to 88 s each on one H200.", "the molecule O₂ in each method, in our DFT code (2 atoms): 75 s on one H200."]}